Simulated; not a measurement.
{"series": "Pt clusters on bare GaN(10-10)", "what_changes": "the number of atoms", "about": "These values are gathered from the members' own records, and the series may have further members that aren't given here. A pair of members is compared in the methods that have both. The methods disagree on it if two put it in opposite orders, each by more than any stated margin, and it's otherwise too close to tell if one is within that margin. Signs are counted likewise. A percentage is null where the mean size is within the margin. Agreement between methods doesn't show that they're right.", "quantities": [{"quantity": "heaped less flat, for the whole cluster (positive if flat is lower), in eV", "methods_and_checks": ["Slab DFT in our DFT code, on the lowest flat and heaped clusters that a search with learned potentials and DFT found. Each semilocal method relaxed those, and any hybrid's or VASP's values are single points. A positive binding is a gain. One that breaks or much stretches a bond of the slab counts as reacted, and is used only where no other was found, or where most clusters react. A cluster is heaped if an atom sits on top of others, or stands over 1.2 Å above one and clearly further from the slab, so an upright one counts. Any other is called flat, and can be tilted, puckered or even three-dimensional. Either may be a saddle. This method missed our own marks against measurements. In r²SCAN+rVV10, dimers' binding on metals had a median error of 47% (0.09 eV; always guessing the measured median gives 34%), too strong in 6 of 14, with the right sign in 10 of 11 changes over 0.1 eV. Lone atoms' binding, nearly all on metals, had a median error of 26% (0.53 eV; always guessing the measured median gives 15%), too strong in 21 of 26, with the right sign in 48 of 62 changes over 0.1 eV. Whether the flat cluster of six is the lower gave the observed wetting in 50 of 59 pairs, and wrongly said 'wets' in 9 and 'does not wet' in 0, while guessing that metals alone are wetted gets 50. No nitride, silica or passivated face was among these. The search can miss a form's lowest cluster, and the slab, its mesh or a sheet's cell can be too small. A search of twice the effort from another seed, on 25 random pairs whose surface mostly stays intact, ended over 0.1 eV lower for 8 of 129 structures and as much higher for 1 (by at most 1.2 eV, or 11% of that one's binding against free atoms). It found 6 forms that the first hadn't, and missed 3. With a denser mesh (and a metal one layer thicker) or a wider sheet, the binding per atom of 12 clusters of four against free atoms moved by at most 0.09 eV (2%). Heaped less flat moved by at most 0.11 eV (10% of its mean size), but for one case whose new search missed the lowest heap, by 2.0 eV."], "members": [{"member": "2 atoms", "note": "Its own record lists doubts.", "r²SCAN+rVV10": 1.77, "PBEsol": 1.72, "rev-vdW-DF2": 1.66, "HSE06+D3(BJ)": 1.82}, {"member": "3 atoms", "note": "Its own record lists doubts.", "r²SCAN+rVV10": 0.75, "PBEsol": 0.69, "rev-vdW-DF2": 0.71}, {"member": "4 atoms", "note": "Its own record lists doubts.", "r²SCAN+rVV10": 0.16, "PBEsol": 0.3, "rev-vdW-DF2": 0.36, "HSE06+D3(BJ)": 0.12}, {"member": "5 atoms", "note": "Its own record lists doubts.", "r²SCAN+rVV10": 0.19, "PBEsol": 0.07, "rev-vdW-DF2": 0.16}, {"member": "6 atoms", "note": "Its own record lists doubts.", "r²SCAN+rVV10": -0.14, "PBEsol": -0.11, "rev-vdW-DF2": -0.08, "HSE06+D3(BJ)": -0.23}], "agreement": {"margin": 0.05, "all methods": {"on_each_member's_sign": {"agree": 5, "disagree": 0}, "on_each_pair's_order": {"agree": 9, "disagree": 0, "too_close_to_tell": 1}}, "PBEsol against r²SCAN+rVV10": {"on_each_member's_sign": {"agree": 5, "disagree": 0}, "on_each_pair's_order": {"agree": 9, "disagree": 0, "too_close_to_tell": 1}, "mean_difference": -0.012, "mean_absolute_difference_as_percent_of_the_mean_size": 13.3, "mean_absolute_difference_in_changes_between_members_as_percent_of_their_mean_size": 13.8}, "rev-vdW-DF2 against r²SCAN+rVV10": {"on_each_member's_sign": {"agree": 5, "disagree": 0}, "on_each_pair's_order": {"agree": 9, "disagree": 0, "too_close_to_tell": 1}, "mean_difference": 0.016, "mean_absolute_difference_as_percent_of_the_mean_size": 14.6, "mean_absolute_difference_in_changes_between_members_as_percent_of_their_mean_size": 16.3}, "HSE06+D3(BJ) against r²SCAN+rVV10": {"on_each_member's_sign": {"agree": 3, "disagree": 0}, "on_each_pair's_order": {"agree": 3, "disagree": 0}, "mean_difference": -0.0267, "mean_absolute_difference_as_percent_of_the_mean_size": 8.7, "mean_absolute_difference_in_changes_between_members_as_percent_of_their_mean_size": 7.3}}}, {"quantity": "binding of the last atom, against a lone adatom, in eV", "methods_and_checks": ["Slab DFT in our DFT code, on the lowest flat and heaped clusters that a search with learned potentials and DFT found. Each semilocal method relaxed those, and any hybrid's or VASP's values are single points. A positive binding is a gain. One that breaks or much stretches a bond of the slab counts as reacted, and is used only where no other was found, or where most clusters react. A cluster is heaped if an atom sits on top of others, or stands over 1.2 Å above one and clearly further from the slab, so an upright one counts. Any other is called flat, and can be tilted, puckered or even three-dimensional. Either may be a saddle. This method missed our own marks against measurements. In r²SCAN+rVV10, dimers' binding on metals had a median error of 47% (0.09 eV; always guessing the measured median gives 34%), too strong in 6 of 14, with the right sign in 10 of 11 changes over 0.1 eV. Lone atoms' binding, nearly all on metals, had a median error of 26% (0.53 eV; always guessing the measured median gives 15%), too strong in 21 of 26, with the right sign in 48 of 62 changes over 0.1 eV. Whether the flat cluster of six is the lower gave the observed wetting in 50 of 59 pairs, and wrongly said 'wets' in 9 and 'does not wet' in 0, while guessing that metals alone are wetted gets 50. No nitride, silica or passivated face was among these. The search can miss a form's lowest cluster, and the slab, its mesh or a sheet's cell can be too small. A search of twice the effort from another seed, on 25 random pairs whose surface mostly stays intact, ended over 0.1 eV lower for 8 of 129 structures and as much higher for 1 (by at most 1.2 eV, or 11% of that one's binding against free atoms). It found 6 forms that the first hadn't, and missed 3. With a denser mesh (and a metal one layer thicker) or a wider sheet, the binding per atom of 12 clusters of four against free atoms moved by at most 0.09 eV (2%). Heaped less flat moved by at most 0.11 eV (10% of its mean size), but for one case whose new search missed the lowest heap, by 2.0 eV."], "members": [{"member": "2 atoms", "note": "Its own record lists doubts.", "r²SCAN+rVV10": 0.64, "PBEsol": 0.6, "rev-vdW-DF2": 0.44, "HSE06+D3(BJ)": 0.45}, {"member": "3 atoms", "note": "Its own record lists doubts.", "r²SCAN+rVV10": 0.99, "PBEsol": 1.16, "rev-vdW-DF2": 0.99}, {"member": "4 atoms", "note": "Its own record lists doubts.", "r²SCAN+rVV10": 1.21, "PBEsol": 1.49, "rev-vdW-DF2": 1.24}, {"member": "5 atoms", "note": "Its own record lists doubts.", "r²SCAN+rVV10": 1.44, "PBEsol": 1.26, "rev-vdW-DF2": 1.17}, {"member": "6 atoms", "note": "Its own record lists doubts.", "r²SCAN+rVV10": 1.31, "PBEsol": 1.7, "rev-vdW-DF2": 1.31}], "agreement": {"margin": 0.05, "all methods": {"on_each_member's_sign": {"agree": 5, "disagree": 0}, "on_each_pair's_order": {"agree": 8, "disagree": 2}}, "PBEsol against r²SCAN+rVV10": {"on_each_member's_sign": {"agree": 5, "disagree": 0}, "on_each_pair's_order": {"agree": 8, "disagree": 2}, "mean_difference": 0.124, "mean_absolute_difference_as_percent_of_the_mean_size": 19.0, "mean_absolute_difference_in_changes_between_members_as_percent_of_their_mean_size": 76.0}, "rev-vdW-DF2 against r²SCAN+rVV10": {"on_each_member's_sign": {"agree": 5, "disagree": 0}, "on_each_pair's_order": {"agree": 8, "disagree": 2}, "mean_difference": -0.088, "mean_absolute_difference_as_percent_of_the_mean_size": 8.9, "mean_absolute_difference_in_changes_between_members_as_percent_of_their_mean_size": 41.7}}}, {"quantity": "energy per atom over the bulk metal, in eV", "methods_and_checks": ["Slab DFT in our DFT code, on the lowest flat and heaped clusters that a search with learned potentials and DFT found. Each semilocal method relaxed those, and any hybrid's or VASP's values are single points. A positive binding is a gain. One that breaks or much stretches a bond of the slab counts as reacted, and is used only where no other was found, or where most clusters react. A cluster is heaped if an atom sits on top of others, or stands over 1.2 Å above one and clearly further from the slab, so an upright one counts. Any other is called flat, and can be tilted, puckered or even three-dimensional. Either may be a saddle. This method missed our own marks against measurements. In r²SCAN+rVV10, dimers' binding on metals had a median error of 47% (0.09 eV; always guessing the measured median gives 34%), too strong in 6 of 14, with the right sign in 10 of 11 changes over 0.1 eV. Lone atoms' binding, nearly all on metals, had a median error of 26% (0.53 eV; always guessing the measured median gives 15%), too strong in 21 of 26, with the right sign in 48 of 62 changes over 0.1 eV. Whether the flat cluster of six is the lower gave the observed wetting in 50 of 59 pairs, and wrongly said 'wets' in 9 and 'does not wet' in 0, while guessing that metals alone are wetted gets 50. No nitride, silica or passivated face was among these. The search can miss a form's lowest cluster, and the slab, its mesh or a sheet's cell can be too small. A search of twice the effort from another seed, on 25 random pairs whose surface mostly stays intact, ended over 0.1 eV lower for 8 of 129 structures and as much higher for 1 (by at most 1.2 eV, or 11% of that one's binding against free atoms). It found 6 forms that the first hadn't, and missed 3. With a denser mesh (and a metal one layer thicker) or a wider sheet, the binding per atom of 12 clusters of four against free atoms moved by at most 0.09 eV (2%). Heaped less flat moved by at most 0.11 eV (10% of its mean size), but for one case whose new search missed the lowest heap, by 2.0 eV."], "members": [{"member": "2 atoms", "note": "Its own record lists doubts.", "r²SCAN+rVV10": 1.71, "PBEsol": 1.88, "rev-vdW-DF2": 1.65}, {"member": "3 atoms", "note": "Its own record lists doubts.", "r²SCAN+rVV10": 1.49, "PBEsol": 1.59, "rev-vdW-DF2": 1.39}, {"member": "4 atoms", "note": "Its own record lists doubts.", "r²SCAN+rVV10": 1.32, "PBEsol": 1.37, "rev-vdW-DF2": 1.2}, {"member": "5 atoms", "note": "Its own record lists doubts.", "r²SCAN+rVV10": 1.18, "PBEsol": 1.28, "rev-vdW-DF2": 1.1}, {"member": "6 atoms", "note": "Its own record lists doubts.", "r²SCAN+rVV10": 1.1, "PBEsol": 1.15, "rev-vdW-DF2": 1.01}], "agreement": {"margin": 0.04, "all methods": {"on_each_member's_sign": {"agree": 5, "disagree": 0}, "on_each_pair's_order": {"agree": 10, "disagree": 0}}, "PBEsol against r²SCAN+rVV10": {"on_each_member's_sign": {"agree": 5, "disagree": 0}, "on_each_pair's_order": {"agree": 10, "disagree": 0}, "mean_difference": 0.094, "mean_absolute_difference_as_percent_of_the_mean_size": 6.9, "mean_absolute_difference_in_changes_between_members_as_percent_of_their_mean_size": 19.0}, "rev-vdW-DF2 against r²SCAN+rVV10": {"on_each_member's_sign": {"agree": 5, "disagree": 0}, "on_each_pair's_order": {"agree": 10, "disagree": 0}, "mean_difference": -0.09, "mean_absolute_difference_as_percent_of_the_mean_size": 6.6, "mean_absolute_difference_in_changes_between_members_as_percent_of_their_mean_size": 9.2}}}]}